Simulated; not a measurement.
{"step": "BH2* → BH* + H*", "face": "Ir(111)", "method": "r²SCAN+rVV10 single points in two plane-wave PAW programs, our DFT code and VASP 6.6.1 (at 600 eV, mostly on its GW or hard potentials, with real-space projectors and from a rough start in RPBE), on a saddle and the minima on its two sides, as rev-vdW-DF2 made them from a learned potential's path. They share the slab of 96 atoms, the k-mesh and the smearing. Both values are without spin, so that they can be compared. rev-vdW-DF2 found no moment at the saddle, though r²SCAN may have a lower, magnetic state. The minima needn't be the lowest states of the reactants and products, and a star marks what is adsorbed. This tests the programs, and says nothing of the functional's own error.", "bonded": {"before": "B to 3 Ir; H to 1 Ir (×2)", "top": "B to 3 Ir; H to 1 Ir", "after": "B to 3 Ir; H to 1 Ir"}, "top_above_the_minimum_before_it_eV": {"our DFT code": 0.031, "VASP": 0.03, "difference": "0.001 eV, of values near zero"}, "top_above_the_minimum_after_it_eV": {"our DFT code": 0.437, "VASP": 0.444, "difference": "0.007 eV, 1.6% of their mean size"}, "run_times": ["r²SCAN+rVV10 single point on a slab in our DFT code, with a search for lower electronic states, 3 runs (99 atoms): 209 to 353 s each on 16 vCPUs (AMD EPYC)."]}